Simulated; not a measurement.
{"material": "Cmc2₁ Cs₂Se₃(010) on P4mm BaTiO₃(100)", "family": "junctions of semiconductors and insulators", "design": {"substrate": "BaTiO3", "film": "Cs2Se3", "fit": 1}, "method": "One abrupt interface between two stoichiometric slabs in vacuum, at 0 K, with the film strained to the substrate. Indices are on the axes of each space group's standard setting. Each crystal was relaxed beforehand in r²SCAN+rVV10 in VASP. The learned potential PET-MAD ranked its faces and endings, and with D3 chose the arrangement, and but for magnetic metals and some other magnets set the film's thinning and inner displacements and each slab's far face, which DFT holds as they are. r²SCAN+rVV10 in our DFT code (PAW, 480 eV, dipole correction) relaxed up to 6 Å on each side of the interface, and the same atoms of each slab alone, for up to three pairs of endings. The values are those of the pair with the highest work of separation less the cost of its two cuts, which is the potential's less what the bare slabs gain in DFT. Band edges are those of the unstrained bulk crystals in HSE06, plus any spin–orbit shift from r²SCAN in VASP, lined up by the atoms' potentials in each slab's middle, and followed to the interface along any field there.", "check_against_measurements": {"summary": "The valence offsets were compared with published measurements on 103 pairs, whatever face was measured, and the conduction offsets on 40, many of them derived from measured gaps. They were 0.91 and 0.93 eV off (root mean square). Half of the valence offsets were within 0.38 eV, but 19 missed by over 1 eV, and the worst by 3.9 eV. Sorted afterwards, those with a face that is said to be made neutral by a partly filled plane, or with a warning of a field, did no better than predicting no change, and those with a gap of over 6 eV were about 1.2 eV off. The work and the dipole are unchecked. About a fifth of the library was added after this comparison: most of its magnets, ordered alloys and semimetals, every crystal of over 24 atoms, and those with Pr, Nd or a noble gas.", "properties": {"valence offset": {"bar": "missed, with a mean error in a change of 0.92 eV, against a bar of 0.35 and 1.76 for predicting no change", "least_change_taken_as_resolved": "0.95 eV"}, "conduction offset": {"bar": "missed, with a mean error in a change of 0.70 eV, against a bar of 0.35 and 1.42 for predicting no change", "least_change_taken_as_resolved": "0.95 eV"}}}, "warnings": ["Nothing tests how far the two crystals would react in time, or whether this interface could be grown. Other faces, endings or oxygen contents can give very different values."], "substrate": {"formula": "BaTiO3", "space_group": "P4mm", "lattice_lengths_A": [3.976, 3.976, 4.038], "face": "(100)", "cells_in_the_ending": 1, "outer_planes_before_relaxing": "TiO₂, BaO at 2.0 Å", "on_the_relaxed_bare_face": "each element's outermost atom lies at a depth of 0.0 Å for O, 0.1 Å for Ti and 1.9 Å for Ba", "hse06_gap_eV": 3.28, "r2scan_rvv10_gap_without_spin_orbit_coupling_eV": 2.21, "spin_orbit_coupling_included": true, "bare_ionisation_energy_eV": 7.44, "bare_electron_affinity_eV": 4.16}, "film": {"formula": "Cs2Se3", "space_group": "Cmc2_1", "lattice_lengths_A": [7.955, 11.486, 8.168], "face": "(010)", "cells_in_the_ending": 1, "outer_planes_before_relaxing": "Cs₂, Se₂ at 1.1 Å, Se at 1.6 Å, Se at 2.4 Å", "on_the_relaxed_bare_face": "each element's outermost atom lies at a depth of 0.0 Å for Cs and 0.9 Å for Se", "note": "The lattice lengths are the unstrained crystal's, and the bare levels the strained film's.", "hse06_gap_eV": 1.64, "r2scan_rvv10_gap_without_spin_orbit_coupling_eV": 1.02, "spin_orbit_coupling_included": true, "bare_ionisation_energy_eV": 3.48, "bare_electron_affinity_eV": 1.84}, "fit": "1 cell of Cs₂Se₃(010) on 4 of BaTiO₃(100), with [100] along [010], in 64.2 Å² and 140 atoms; the film is strained by +0.0% and −1.1% in the plane and +0.6% along its normal", "values": {"valence_offset_eV": 1.87, "conduction_offset_eV": 0.23, "work_of_separation_J_per_m2": 0.69, "shortest_distance_across_A": 2.78, "interface_dipole_eV": -2.09, "alignment": "staggered (type II), with the lower conduction edge in BaTiO₃ and the higher valence edge in Cs₂Se₃"}, "standard_errors": {}, "definitions": {"valence_offset_eV": "The film's valence edge less the substrate's.", "conduction_offset_eV": "The film's conduction edge less the substrate's.", "work_of_separation_J_per_m2": "The energy to part the interface into two relaxed slabs, with the film still strained.", "shortest_distance_across_A": "The shortest distance between an atom of the substrate and one of the film.", "interface_dipole_eV": "How far joining raises the film's levels against the substrate's, from where a common vacuum level puts them."}, "search": ["the learned potential PET-MAD, with D3's dispersion, relaxed 32 placings of 2 pairs of endings, and has a work of separation of 0.71 J/m² for this one", "BaTiO₃ ends, before relaxing and in one cell of its face, in TiO₂, BaO at 2.0 Å", "Cs₂Se₃ ends, before relaxing and in one cell of its face, in Cs₂, Se₂ at 1.1 Å, Se at 1.6 Å, Se at 2.4 Å"], "other_endings": ["in the same DFT with BaTiO₃ ending in BaO, TiO₂ at 2.0 Å, which ranks 0.33 J/m² behind: valence offset +0.22 eV, conduction offset −1.43 eV, dipole −0.13 eV and work of separation 0.35 J/m², with a bare ionisation energy of 3.83 eV for BaTiO₃ and Cs–O nearest across (its joined cell's furthest atom, of Se, moved 0.60 Å)"], "bonding": "shortest distance across 2.78 Å (Se–Ti, the film's atom first); contacts within 1.17 times their covalent radii and 0.7 Å of both atoms' shortest: Se–Ti 3.1 per nm² at 2.78–2.80 Å, Cs–O 9.3 per nm² at 2.86–3.32 Å, Cs–Ti 1.6 per nm² at 3.53 Å", "structure": {"cell_A": [[7.952, 0.0, 0.0], [0.0, 8.076, 0.0], [0.0, 0.0, 56.0]], "symbols": "Ba O Ti O O Ba O Ti O O Ba O Ti O O Ba O Ti O O Ba O Ti O O Ba O Ti O O Ba O Ti O O Ba O Ti O O Ba O Ti O O Ba O Ti O O Ba O Ti O O Ba O Ti O O Ba O Ti O O Ba O Ti O O Ba O Ti O O Ba O Ti O O Ba O Ti O O Ba O Ti O O Ba O Ti O O Ba O Ti O O Cs Cs Se Se Se Se Se Se Cs Cs Cs Cs Se Se Se Se Se Se Cs Cs Cs Cs Se Se Se Se Se Se Cs Cs Cs Cs Se Se Se Se Se Se Cs Cs", "substrate_atoms": 100, "positions_from_the_learned_potential_A": [[0.01, 0.02, 7.42], [1.98, 1.97, 7.37], [2.0, 2.07, 9.26], [1.99, 3.97, 9.27], [7.94, 1.98, 9.28], [0.0, 0.01, 11.32], [1.99, 1.97, 11.31], [1.99, 2.09, 13.28], [1.99, 3.95, 13.28], [0.0, 1.97, 13.28], [0.0, 0.01, 15.27], [1.99, 1.97, 15.27], [1.99, 2.09, 17.26], [1.99, 3.95, 17.26], [0.0, 1.97, 17.26], [0.0, 0.01, 19.24], [1.99, 1.97, 19.24], [1.9, 2.1, 21.18], [2.01, 3.95, 21.23], [0.05, 1.97, 21.22], [7.93, 8.03, 23.28], [2.01, 1.96, 23.17], [1.95, 2.06, 24.99], [2.0, 3.83, 25.25], [0.05, 1.89, 25.16], [0.01, 4.06, 7.42], [1.98, 6.01, 7.37], [2.0, 6.11, 9.26], [1.99, 8.01, 9.27], [7.94, 6.02, 9.28], [0.0, 4.05, 11.32], [1.99, 6.01, 11.31], [1.99, 6.13, 13.28], [1.99, 7.99, 13.28], [0.0, 6.01, 13.28], [0.0, 4.05, 15.27], [1.99, 6.01, 15.27], [1.99, 6.13, 17.26], [1.99, 7.99, 17.26], [0.0, 6.01, 17.26], [0.0, 4.05, 19.24], [1.99, 6.01, 19.24], [1.93, 6.13, 21.25], [2.01, 7.98, 21.23], [0.05, 6.0, 21.24], [7.94, 4.09, 23.3], [2.01, 6.02, 23.26], [1.9, 6.18, 25.27], [2.04, 8.0, 25.26], [0.1, 6.0, 25.31], [3.99, 0.02, 7.42], [5.96, 1.97, 7.37], [5.98, 2.07, 9.26], [5.96, 3.97, 9.27], [3.97, 1.98, 9.28], [3.98, 0.01, 11.32], [5.96, 1.97, 11.31], [5.96, 2.09, 13.28], [5.96, 3.95, 13.28], [3.98, 1.97, 13.28], [3.98, 0.01, 15.27], [5.96, 1.97, 15.27], [5.96, 2.09, 17.26], [5.96, 3.95, 17.26], [3.98, 1.97, 17.26], [3.98, 0.01, 19.24], [5.96, 1.97, 19.24], [5.88, 2.1, 21.17], [5.98, 3.95, 21.24], [4.03, 1.97, 21.22], [3.96, 8.04, 23.26], [6.0, 1.96, 23.18], [5.93, 2.06, 24.99], [6.03, 3.84, 25.24], [4.03, 1.93, 25.14], [3.99, 4.06, 7.42], [5.96, 6.01, 7.37], [5.98, 6.11, 9.26], [5.96, 8.01, 9.27], [3.97, 6.02, 9.28], [3.98, 4.05, 11.32], [5.96, 6.01, 11.31], [5.96, 6.13, 13.28], [5.96, 7.99, 13.28], [3.98, 6.01, 13.28], [3.98, 4.05, 15.27], [5.96, 6.01, 15.27], [5.96, 6.13, 17.26], [5.96, 7.99, 17.26], [3.98, 6.01, 17.26], [3.98, 4.05, 19.24], [5.96, 6.01, 19.24], [5.9, 6.13, 21.25], [5.98, 7.98, 21.23], [4.03, 6.0, 21.25], [3.97, 4.09, 23.32], [6.0, 6.02, 23.26], [5.86, 6.19, 25.27], [5.97, 8.0, 25.27], [4.07, 6.01, 25.26], [0.01, 7.2, 48.63], [3.99, 4.64, 48.55], [2.1, 1.77, 47.71], [5.88, 1.78, 47.7], [3.99, 0.39, 47.27], [0.01, 4.42, 46.33], [1.91, 5.79, 45.85], [6.06, 5.79, 45.85], [0.02, 0.78, 44.94], [3.99, 2.95, 44.74], [3.99, 7.02, 42.99], [0.01, 4.81, 42.76], [6.09, 1.75, 41.95], [1.89, 1.76, 41.94], [0.02, 0.38, 41.43], [3.99, 4.41, 40.53], [5.87, 5.79, 40.02], [2.12, 5.78, 40.01], [3.99, 0.77, 39.2], [0.02, 2.98, 38.96], [0.02, 7.02, 37.22], [3.99, 4.81, 36.99], [2.12, 1.75, 36.17], [5.86, 1.76, 36.17], [3.99, 0.38, 35.65], [0.02, 4.41, 34.76], [1.89, 5.79, 34.24], [6.09, 5.78, 34.23], [0.02, 0.77, 33.43], [3.99, 2.98, 33.18], [4.01, 6.92, 31.26], [0.02, 4.93, 31.14], [6.08, 1.81, 30.52], [1.91, 1.81, 30.52], [0.02, 0.51, 29.91], [4.03, 4.62, 28.48], [5.91, 6.0, 28.07], [2.12, 5.96, 28.08], [3.98, 0.77, 27.74], [0.01, 3.29, 27.67]], "relaxed_positions_A": [[0.01, 0.02, 7.42], [1.98, 1.97, 7.37], [2.0, 2.07, 9.26], [1.99, 3.97, 9.27], [7.94, 1.98, 9.28], [0.0, 0.01, 11.32], [1.99, 1.97, 11.31], [1.99, 2.09, 13.28], [1.99, 3.95, 13.28], [0.0, 1.97, 13.28], [0.0, 0.01, 15.27], [1.99, 1.97, 15.27], [1.99, 2.09, 17.26], [1.99, 3.95, 17.26], [0.0, 1.97, 17.26], [0.0, 0.01, 19.24], [1.99, 1.97, 19.24], [1.92, 2.1, 21.18], [2.0, 3.94, 21.23], [0.04, 1.97, 21.22], [7.93, 8.03, 23.28], [2.0, 1.95, 23.18], [1.93, 2.04, 24.99], [2.0, 3.82, 25.24], [0.05, 1.88, 25.16], [0.01, 4.06, 7.42], [1.98, 6.01, 7.37], [2.0, 6.11, 9.26], [1.99, 8.01, 9.27], [7.94, 6.02, 9.28], [0.0, 4.05, 11.32], [1.99, 6.01, 11.31], [1.99, 6.13, 13.28], [1.99, 7.99, 13.28], [0.0, 6.01, 13.28], [0.0, 4.05, 15.27], [1.99, 6.01, 15.27], [1.99, 6.13, 17.26], [1.99, 7.99, 17.26], [0.0, 6.01, 17.26], [0.0, 4.05, 19.24], [1.99, 6.01, 19.24], [1.94, 6.13, 21.25], [2.0, 7.97, 21.23], [0.04, 6.0, 21.24], [7.94, 4.09, 23.31], [2.01, 6.01, 23.26], [1.9, 6.18, 25.28], [2.04, 7.99, 25.27], [0.1, 6.0, 25.3], [3.99, 0.02, 7.42], [5.96, 1.97, 7.37], [5.98, 2.07, 9.26], [5.96, 3.97, 9.27], [3.97, 1.98, 9.28], [3.98, 0.01, 11.32], [5.96, 1.97, 11.31], [5.96, 2.09, 13.28], [5.96, 3.95, 13.28], [3.98, 1.97, 13.28], [3.98, 0.01, 15.27], [5.96, 1.97, 15.27], [5.96, 2.09, 17.26], [5.96, 3.95, 17.26], [3.98, 1.97, 17.26], [3.98, 0.01, 19.24], [5.96, 1.97, 19.24], [5.9, 2.1, 21.18], [5.98, 3.94, 21.23], [4.02, 1.97, 21.22], [3.96, 8.03, 23.26], [5.99, 1.96, 23.18], [5.91, 2.06, 25.0], [6.02, 3.84, 25.24], [4.03, 1.92, 25.14], [3.99, 4.06, 7.42], [5.96, 6.01, 7.37], [5.98, 6.11, 9.26], [5.96, 8.01, 9.27], [3.97, 6.02, 9.28], [3.98, 4.05, 11.32], [5.96, 6.01, 11.31], [5.96, 6.13, 13.28], [5.96, 7.99, 13.28], [3.98, 6.01, 13.28], [3.98, 4.05, 15.27], [5.96, 6.01, 15.27], [5.96, 6.13, 17.26], [5.96, 7.99, 17.26], [3.98, 6.01, 17.26], [3.98, 4.05, 19.24], [5.96, 6.01, 19.24], [5.91, 6.13, 21.26], [5.98, 7.98, 21.24], [4.01, 6.0, 21.24], [3.96, 4.09, 23.33], [6.0, 6.01, 23.26], [5.86, 6.18, 25.28], [5.97, 7.99, 25.26], [4.06, 6.0, 25.24], [0.01, 7.27, 48.6], [3.99, 4.71, 48.52], [2.1, 1.84, 47.68], [5.88, 1.85, 47.67], [3.99, 0.47, 47.24], [0.0, 4.49, 46.3], [1.9, 5.86, 45.81], [6.06, 5.86, 45.81], [0.02, 0.85, 44.91], [3.99, 3.02, 44.71], [3.99, 7.09, 42.96], [0.01, 4.88, 42.73], [6.09, 1.82, 41.91], [1.89, 1.83, 41.91], [0.02, 0.45, 41.4], [3.99, 4.48, 40.5], [5.86, 5.86, 39.98], [2.11, 5.85, 39.97], [3.99, 0.84, 39.17], [0.01, 3.05, 38.93], [0.01, 7.09, 37.18], [3.99, 4.88, 36.95], [2.11, 1.82, 36.14], [5.86, 1.83, 36.14], [3.99, 0.45, 35.62], [0.02, 4.48, 34.72], [1.89, 5.86, 34.21], [6.09, 5.85, 34.2], [0.01, 0.84, 33.39], [3.99, 3.05, 33.15], [3.99, 7.02, 31.32], [0.02, 4.99, 31.12], [6.07, 1.85, 30.49], [1.9, 1.85, 30.51], [0.02, 0.55, 29.87], [4.04, 4.69, 28.55], [5.92, 6.04, 28.05], [2.11, 5.99, 28.06], [3.96, 0.79, 27.76], [0.0, 3.31, 27.67]], "largest_force_eV_per_A": 0.024}, "run_times": ["structure search with the learned potential PET-MAD and D3 (140 atoms): 489 s on 16 vCPUs (AMD EPYC).", "r²SCAN+rVV10 potentials and edges of a bulk crystal in our DFT code, 2 runs (5 to 10 atoms): 7 to 11 s each on 16 vCPUs (Intel Xeon).", "HSE06 band edges of a bulk crystal in our DFT code, 2 runs (5 to 10 atoms): 14 to 37 s each on 16 vCPUs (Intel Xeon).", "r²SCAN+rVV10 relaxation of a slab in our DFT code, 5 runs (40 to 140 atoms): 39 to 418 s each on 16 vCPUs (AMD EPYC).", "r²SCAN+rVV10 single point of a slab in our DFT code, 5 runs (40 to 140 atoms): 57 to 640 s each on 16 vCPUs (AMD EPYC, Intel Xeon)."]}